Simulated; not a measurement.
{"series": "Single impacts of H at 25 eV on bare MgO(100), along the normal", "what_changes": "the aim", "about": "These values are gathered from the members' own records, and the series may have further members that aren't given here. A pair of members is compared in the methods that have both. The methods disagree on it if two put it in opposite orders, each by more than any stated margin, and it's otherwise too close to tell if one is within that margin. Signs are counted likewise. A percentage is null where the mean size is within the margin. Agreement between methods doesn't show that they're right.", "quantities": [{"quantity": "the greatest kinetic energy of any of the slab's atoms, in eV", "methods_and_checks": ["Each value is from one trajectory of a neutral atom into a slab at rest, by Born–Oppenheimer dynamics in VASP in the functional that is named. It hasn't been checked against measurements."], "members": [{"member": "a point 0.1 Å from the highest Mg atom", "note": "Its own record lists a doubt.", "r²SCAN": 3.41}, {"member": "point 1 of an evenly scattered sequence", "note": "Its own record lists a doubt.", "r²SCAN": 1.8}]}, {"quantity": "the potential energy at the step with the greatest force on the projectile, in eV", "methods_and_checks": ["Single points in VASP on structures from one r²SCAN trajectory for each member, counted from the slab at rest and the projectile far away. All the methods share those structures, and what an impact leaves is partly chance, so their agreement doesn't make a jump between members a trend. No such energy has been checked against a measurement."], "members": [{"member": "a point 0.1 Å from the highest Mg atom", "note": "Its own record lists a doubt.", "r²SCAN": 23.61, "r²SCAN+rVV10": 23.57, "PBEsol": 23.29, "RPBE": 23.77}, {"member": "point 1 of an evenly scattered sequence", "note": "Its own record lists a doubt.", "r²SCAN": 16.9, "r²SCAN+rVV10": 16.82, "PBEsol": 16.17, "RPBE": 16.83, "HSE06": 16.99}], "agreement": {"margin": 0.2, "all methods": {"on_each_member's_sign": {"agree": 2, "disagree": 0}, "on_each_pair's_order": {"agree": 1, "disagree": 0}}, "r²SCAN+rVV10 against r²SCAN": {"on_each_member's_sign": {"agree": 2, "disagree": 0}, "on_each_pair's_order": {"agree": 1, "disagree": 0}, "mean_difference": -0.06, "mean_absolute_difference_as_percent_of_the_mean_size": 0.3, "mean_absolute_difference_in_changes_between_members_as_percent_of_their_mean_size": 0.6}, "PBEsol against r²SCAN": {"on_each_member's_sign": {"agree": 2, "disagree": 0}, "on_each_pair's_order": {"agree": 1, "disagree": 0}, "mean_difference": -0.525, "mean_absolute_difference_as_percent_of_the_mean_size": 2.6, "mean_absolute_difference_in_changes_between_members_as_percent_of_their_mean_size": 6.1}, "RPBE against r²SCAN": {"on_each_member's_sign": {"agree": 2, "disagree": 0}, "on_each_pair's_order": {"agree": 1, "disagree": 0}, "mean_difference": 0.045, "mean_absolute_difference_as_percent_of_the_mean_size": 0.6, "mean_absolute_difference_in_changes_between_members_as_percent_of_their_mean_size": 3.4}}}]}